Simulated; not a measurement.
{"material": "I4/mmm Bi₂O₂Se(103) on P6₃/mmc SrCuAs(0001)", "family": "junctions of semiconductors and insulators", "design": {"substrate": "SrCuAs", "film": "Bi2O2Se", "fit": 1}, "method": "One abrupt interface between two stoichiometric slabs in vacuum, at 0 K, with the film strained to the substrate. Indices are on the axes of each space group's standard setting. Each crystal was relaxed beforehand in r²SCAN+rVV10 in VASP. The learned potential PET-MAD ranked its faces and endings, and with D3 chose the arrangement, and but for magnetic metals and some other magnets set the film's thinning and inner displacements and each slab's far face, which DFT holds as they are. r²SCAN+rVV10 in our DFT code (PAW, 480 eV, dipole correction) relaxed up to 6 Å on each side of the interface, and the same atoms of each slab alone, for up to three pairs of endings. The values are those of the pair with the highest work of separation less the cost of its two cuts, which is the potential's less what the bare slabs gain in DFT. Band edges are those of the unstrained bulk crystals in HSE06, plus any spin–orbit shift, lined up by the atoms' potentials in each slab's middle, and followed to the interface along any field there. The spin–orbit shifts of SrCuAs and Bi₂O₂Se are HSE06's own, on that build. They're how far the whole zone's edges move, against the mean potential, when the coupling is turned on.", "check_against_measurements": {"summary": "The valence offsets were compared with published measurements on 103 pairs, whatever face was measured, and the conduction offsets on 40, many of them derived from measured gaps. They were 0.91 and 0.93 eV off (root mean square). Half of the valence offsets were within 0.38 eV, but 19 missed by over 1 eV, and the worst by 3.9 eV. Sorted afterwards, those with a face that is said to be made neutral by a partly filled plane, or with a warning of a field, did no better than predicting no change, and those with a gap of over 6 eV were about 1.2 eV off. The work and the dipole are unchecked. About a fifth of the library was added after this comparison: most of its magnets, ordered alloys and semimetals, every crystal of over 24 atoms, and those with Pr, Nd or a noble gas.", "properties": {"valence offset": {"bar": "missed, with a mean error in a change of 0.92 eV, against a bar of 0.35 and 1.76 for predicting no change", "least_change_taken_as_resolved": "0.95 eV"}, "conduction offset": {"bar": "missed, with a mean error in a change of 0.70 eV, against a bar of 0.35 and 1.42 for predicting no change", "least_change_taken_as_resolved": "0.95 eV"}}}, "known_limit": "Our DFT code often warns that a k-mesh, which is shifted off Γ, lacks the crystal's symmetry. For 107 bulk crystals with that warning, the HSE06 gaps were within 0.1 eV of VASP's. Its effect on the slabs is untested.", "warnings": ["Nothing tests how far the two crystals would react in time, or whether this interface could be grown. Other faces, endings or oxygen contents can give very different values."], "caution": "Some of these results are doubtful; see the notes after them.", "substrate": {"formula": "SrCuAs", "space_group": "P6_3/mmc", "lattice_lengths_A": [4.242, 4.242, 8.512], "face": "(0001)", "cells_in_the_ending": 2, "outer_planes_before_relaxing": "Sr, Cu₂As₂ at 2.1 Å", "on_the_relaxed_bare_face": "each element's outermost atom lies at a depth of 0.0 Å for Sr, 1.7 Å for Cu and 1.7 Å for As", "hse06_gap_eV": 0.5, "r2scan_rvv10_gap_without_spin_orbit_coupling_eV": 0.11, "spin_orbit_coupling_included": true, "bare_ionisation_energy_eV": 1.95, "bare_electron_affinity_eV": 1.45}, "film": {"formula": "Bi2O2Se", "space_group": "I4/mmm", "lattice_lengths_A": [3.884, 3.884, 12.224], "face": "(103)", "cells_in_the_ending": 1, "outer_planes_before_relaxing": "O, BiSe at 0.6 Å, Bi at 0.9 Å, O at 1.4 Å", "on_the_relaxed_bare_face": "each element's outermost atom lies at a depth of 0.0 Å for O, 0.7 Å for Bi and 0.9 Å for Se", "note": "The lattice lengths are the unstrained crystal's, and the bare levels the strained film's.", "hse06_gap_eV": 0.86, "r2scan_rvv10_gap_without_spin_orbit_coupling_eV": 0.85, "spin_orbit_coupling_included": true, "bare_ionisation_energy_eV": 5.54, "bare_electron_affinity_eV": 4.68}, "fit": "3 cells of Bi₂O₂Se(103) on 6 of SrCuAs(0001), with [3-1-1] along [11-20], in 93.5 Å² and 228 atoms; the film is strained by −0.5% and −4.5% in the plane and +3.1% along its normal", "values": {"valence_offset_eV": null, "conduction_offset_eV": null, "work_of_separation_J_per_m2": 0.96, "shortest_distance_across_A": 2.39, "interface_dipole_eV": null, "alignment": null}, "standard_errors": {"valence_offset_eV": null, "conduction_offset_eV": null, "interface_dipole_eV": null}, "definitions": {"valence_offset_eV": "The film's valence edge less the substrate's.", "conduction_offset_eV": "The film's conduction edge less the substrate's.", "work_of_separation_J_per_m2": "The energy to part the interface into two relaxed slabs, with the film still strained.", "shortest_distance_across_A": "The shortest distance between an atom of the substrate and one of the film.", "interface_dipole_eV": "How far joining raises the film's levels against the substrate's, from where a common vacuum level puts them.", "standard_errors": "Rough allowances for tied endings, a field in a slab, charge in r²SCAN's bands or a semimetal's gap on the k-mesh. They aren't statistical, and leave out the method's own error."}, "search": ["the learned potential PET-MAD, with D3's dispersion, relaxed 32 placings, and has a work of separation of 1.01 J/m² for this one", "SrCuAs(0001) is made neutral by a partly filled outer plane, and ends, before relaxing and in 2 cells of its face, in Sr, Cu₂As₂ at 2.1 Å", "Bi₂O₂Se ends, before relaxing and in one cell of its face, in O, BiSe at 0.6 Å, Bi at 0.9 Å, O at 1.4 Å"], "other_endings": [], "bonding": "shortest distance across 2.39 Å (O–Sr, the film's atom first); contacts within 1.17 times their covalent radii and 0.7 Å of both atoms' shortest: O–Sr 3.2 per nm² at 2.39–2.47 Å, Se–Sr 1.1 per nm² at 3.06 Å, Bi–Sr 1.1 per nm² at 3.72 Å", "structure": {"cell_A": [[-8.484, 0.0, 0.0], [-2.121, -11.021, 0.0], [0.0, 0.0, 64.0]], "symbols": "Sr Cu As Cu As Sr Sr Cu As Cu As Sr Sr Cu As Cu As Sr Sr Cu As Cu As Sr Sr Cu As Cu As Sr Sr Cu As Cu As Sr Sr Cu As Cu As Sr Sr Cu As Cu As Sr Sr Cu As Cu As Sr Sr Cu As Cu As Sr Sr Cu As Cu As Sr Sr Cu As Cu As Sr Sr Cu As Cu As Sr Sr Cu As Cu As Sr Sr Cu As Cu As Sr Sr Cu As Cu As Sr Sr Cu As Cu As Sr Sr Cu As Cu As Sr O Bi Se Bi O O Bi Se Bi O O Bi Se Bi O O Bi Se Bi O O Bi Se Bi O O Bi Se Bi O O Bi Se Bi O O Bi Se Bi O O Bi Se Bi O O Bi Se Bi O O Bi Se Bi O O Bi Se Bi O O Bi Se Bi O O Bi Se Bi O O Bi Se Bi O O Bi Se Bi O O Bi Se Bi O O Bi Se Bi O O Bi Se Bi O O Bi Se Bi O O Bi Se Bi O O Bi Se Bi O O Bi Se Bi O O Bi Se Bi O", "substrate_atoms": 108, "positions_from_the_learned_potential_A": [[-4.18, -7.31, 7.67], [-8.54, -4.93, 9.36], [-6.39, -6.14, 9.35], [-2.07, -8.54, 9.5], [-8.48, -9.79, 9.49], [-4.25, -7.35, 11.57], [-8.47, -7.34, 11.53], [-6.36, -6.12, 13.66], [-8.48, -4.9, 13.66], [-8.48, -9.8, 13.66], [-2.12, -8.57, 13.66], [-4.24, -7.35, 15.79], [-8.48, -7.35, 15.79], [-8.48, -4.9, 17.92], [-6.36, -6.12, 17.92], [-2.12, -8.57, 17.92], [-8.48, -9.8, 17.92], [-4.24, -7.35, 20.05], [-8.48, -7.35, 20.05], [-6.36, -6.12, 22.17], [-8.48, -4.9, 22.17], [-8.48, -9.8, 22.17], [-2.12, -8.57, 22.17], [-4.24, -7.35, 24.3], [-8.48, -7.35, 24.3], [-8.48, -4.9, 26.43], [-6.36, -6.12, 26.43], [-2.12, -8.57, 26.43], [-8.48, -9.8, 26.43], [-4.27, -7.37, 28.62], [-8.46, -7.35, 28.56], [-6.31, -6.1, 30.74], [-8.45, -4.9, 30.55], [-8.54, -9.79, 30.61], [-2.12, -8.57, 30.62], [-8.58, -7.2, 32.68], [-10.55, -10.98, 7.67], [-6.42, -8.61, 9.36], [-4.27, -9.81, 9.35], [-6.31, -1.19, 9.5], [-4.24, -2.44, 9.49], [-0.01, -0.01, 11.57], [-6.35, -11.01, 11.53], [-4.24, -9.8, 13.66], [-6.36, -8.57, 13.66], [-4.24, -2.45, 13.66], [-6.36, -1.22, 13.66], [0.0, 0.0, 15.79], [-4.24, -0.0, 15.79], [-6.36, -8.57, 17.92], [-4.24, -9.8, 17.92], [-6.36, -1.22, 17.92], [-4.24, -2.45, 17.92], [0.0, 0.0, 20.05], [-4.24, -0.0, 20.05], [-4.24, -9.8, 22.17], [-6.36, -8.57, 22.17], [-4.24, -2.45, 22.17], [-6.36, -1.22, 22.17], [0.0, 0.0, 24.3], [-4.24, -0.0, 24.3], [-6.36, -8.57, 26.43], [-4.24, -9.8, 26.43], [-6.36, -1.22, 26.43], [-4.24, -2.45, 26.43], [-0.04, -0.01, 28.62], [-6.35, -11.02, 28.6], [-4.2, -9.77, 30.81], [-6.36, -8.56, 30.77], [-4.28, -2.5, 30.71], [-6.37, -1.22, 30.58], [-4.46, -0.0, 32.52], [-6.3, -3.64, 7.67], [-2.18, -1.26, 9.36], [-8.51, -2.46, 9.35], [-4.19, -4.87, 9.5], [-2.11, -6.12, 9.49], [-6.37, -3.68, 11.57], [-2.11, -3.67, 11.53], [-8.48, -2.45, 13.66], [-2.12, -1.22, 13.66], [-2.12, -6.12, 13.66], [-4.24, -4.9, 13.66], [-6.36, -3.67, 15.79], [-2.12, -3.67, 15.79], [-2.12, -1.22, 17.92], [-8.48, -2.45, 17.92], [-4.24, -4.9, 17.92], [-2.12, -6.12, 17.92], [-6.36, -3.67, 20.05], [-2.12, -3.67, 20.05], [-8.48, -2.45, 22.17], [-2.12, -1.22, 22.17], [-2.12, -6.12, 22.17], [-4.24, -4.9, 22.17], [-6.36, -3.67, 24.3], [-2.12, -3.67, 24.3], [-2.12, -1.22, 26.43], [-8.48, -2.45, 26.43], [-4.24, -4.9, 26.43], [-2.12, -6.12, 26.43], [-6.35, -3.67, 28.6], [-2.12, -3.65, 28.58], [-8.44, -2.41, 30.73], [-2.14, -1.22, 30.8], [-2.16, -6.16, 30.53], [-4.24, -4.91, 30.68], [-1.98, -3.85, 32.57], [-3.98, -0.32, 56.33], [-1.69, -0.78, 55.69], [-9.66, -10.43, 55.43], [-6.57, -9.41, 55.44], [-4.48, -9.76, 54.84], [-1.43, -0.81, 53.48], [-7.67, -1.26, 52.95], [-4.82, -0.02, 52.77], [-4.1, -9.84, 52.53], [-10.41, -10.27, 51.96], [-7.26, -1.36, 50.61], [-6.46, -9.18, 49.99], [-2.21, -0.59, 49.86], [-9.98, -10.37, 49.73], [-7.77, -10.85, 49.1], [-6.09, -9.29, 47.71], [-3.88, -9.76, 47.08], [-8.11, -1.17, 46.96], [-7.4, -10.96, 46.83], [-3.07, -0.41, 46.2], [-3.51, -9.87, 44.81], [-9.79, -10.35, 44.18], [-6.95, -9.1, 44.06], [-2.7, -0.52, 43.93], [-0.49, -0.99, 43.3], [-9.41, -10.46, 41.91], [-7.21, -10.93, 41.28], [-4.37, -9.68, 41.16], [-8.6, -1.1, 41.03], [-6.39, -1.57, 40.4], [-4.66, -0.0, 39.0], [-2.47, -0.48, 38.49], [-10.22, -10.23, 38.12], [-5.99, -1.69, 38.16], [-5.11, -9.48, 37.47], [-2.05, -0.64, 36.17], [-8.46, -1.17, 35.58], [-7.53, -10.93, 35.42], [-4.67, -9.58, 35.28], [-2.47, -10.16, 34.76], [-4.69, -3.99, 56.33], [-2.4, -4.45, 55.69], [-8.25, -3.08, 55.43], [-5.16, -2.06, 55.44], [-3.07, -2.41, 54.84], [-2.14, -4.49, 53.48], [-8.38, -4.93, 52.95], [-5.53, -3.69, 52.77], [-2.69, -2.49, 52.53], [-9.0, -2.92, 51.96], [-7.96, -5.03, 50.61], [-5.05, -1.83, 49.99], [-2.92, -4.26, 49.86], [-8.57, -3.03, 49.73], [-6.36, -3.5, 49.1], [-4.68, -1.94, 47.71], [-2.47, -2.42, 47.08], [-8.82, -4.84, 46.96], [-5.99, -3.61, 46.83], [-3.78, -4.08, 46.2], [-2.1, -2.53, 44.81], [-8.37, -3.0, 44.18], [-5.53, -1.75, 44.06], [-3.41, -4.19, 43.93], [-1.2, -4.66, 43.3], [-8.0, -3.11, 41.91], [-5.79, -3.58, 41.28], [-2.95, -2.34, 41.16], [-9.31, -4.77, 41.03], [-7.1, -5.25, 40.4], [-5.39, -3.69, 39.0], [-3.17, -4.18, 38.43], [-8.82, -2.85, 38.26], [-6.72, -5.32, 38.15], [-3.78, -2.13, 37.53], [-2.77, -4.22, 36.16], [-9.15, -4.7, 35.64], [-6.05, -3.59, 35.35], [-3.54, -2.21, 35.37], [-1.02, -2.78, 34.56], [-5.4, -7.66, 56.33], [-3.11, -8.12, 55.69], [-8.95, -6.76, 55.43], [-5.87, -5.73, 55.44], [-3.77, -6.08, 54.84], [-2.85, -8.16, 53.48], [-9.08, -8.6, 52.95], [-6.24, -7.37, 52.77], [-3.4, -6.16, 52.53], [-9.7, -6.6, 51.96], [-8.67, -8.71, 50.61], [-5.76, -5.51, 49.99], [-3.62, -7.94, 49.86], [-9.27, -6.7, 49.73], [-7.06, -7.17, 49.1], [-5.38, -5.62, 47.71], [-3.18, -6.09, 47.08], [-9.53, -8.52, 46.96], [-6.69, -7.28, 46.83], [-4.48, -7.75, 46.2], [-2.8, -6.2, 44.81], [-9.08, -6.67, 44.18], [-6.24, -5.43, 44.06], [-4.11, -7.87, 43.93], [-1.9, -8.34, 43.3], [-8.71, -6.78, 41.91], [-6.5, -7.26, 41.28], [-3.66, -6.01, 41.16], [-10.02, -8.45, 41.03], [-7.81, -8.92, 40.4], [-6.08, -7.34, 39.0], [-3.88, -7.75, 38.47], [-9.56, -6.59, 38.19], [-7.3, -9.01, 38.15], [-4.51, -5.82, 37.46], [-3.39, -7.92, 36.07], [-9.84, -8.66, 35.85], [-6.73, -7.29, 35.33], [-4.42, -5.82, 35.21], [-1.44, -5.76, 34.03]], "relaxed_positions_A": [[-4.18, -7.31, 7.67], [-8.54, -4.93, 9.36], [-6.39, -6.14, 9.35], [-2.07, -8.54, 9.5], [-8.48, -9.79, 9.49], [-4.25, -7.35, 11.57], [-8.47, -7.34, 11.53], [-6.36, -6.12, 13.66], [-8.48, -4.9, 13.66], [-8.48, -9.8, 13.66], [-2.12, -8.57, 13.66], [-4.24, -7.35, 15.79], [-8.48, -7.35, 15.79], [-8.48, -4.9, 17.92], [-6.36, -6.12, 17.92], [-2.12, -8.57, 17.92], [-8.48, -9.8, 17.92], [-4.24, -7.35, 20.05], [-8.48, -7.35, 20.05], [-6.36, -6.12, 22.17], [-8.48, -4.9, 22.17], [-8.48, -9.8, 22.17], [-2.12, -8.57, 22.17], [-4.24, -7.35, 24.3], [-8.48, -7.35, 24.3], [-8.48, -4.9, 26.43], [-6.36, -6.12, 26.43], [-2.12, -8.57, 26.43], [-8.48, -9.8, 26.43], [-4.26, -7.33, 28.6], [-8.48, -7.33, 28.55], [-6.31, -6.04, 30.76], [-8.45, -4.86, 30.55], [-8.54, -9.73, 30.66], [-2.13, -8.53, 30.66], [-8.54, -7.13, 32.75], [-10.55, -10.98, 7.67], [-6.42, -8.61, 9.36], [-4.27, -9.81, 9.35], [-6.31, -1.19, 9.5], [-4.24, -2.44, 9.49], [-0.01, -0.01, 11.57], [-6.35, -11.01, 11.53], [-4.24, -9.8, 13.66], [-6.36, -8.57, 13.66], [-4.24, -2.45, 13.66], [-6.36, -1.22, 13.66], [0.0, 0.0, 15.79], [-4.24, 0.0, 15.79], [-6.36, -8.57, 17.92], [-4.24, -9.8, 17.92], [-6.36, -1.22, 17.92], [-4.24, -2.45, 17.92], [0.0, 0.0, 20.05], [-4.24, 0.0, 20.05], [-4.24, -9.8, 22.17], [-6.36, -8.57, 22.17], [-4.24, -2.45, 22.17], [-6.36, -1.22, 22.17], [0.0, 0.0, 24.3], [-4.24, 0.0, 24.3], [-6.36, -8.57, 26.43], [-4.24, -9.8, 26.43], [-6.36, -1.22, 26.43], [-4.24, -2.45, 26.43], [-0.03, 0.03, 28.6], [-6.35, -10.99, 28.56], [-4.22, -9.71, 30.84], [-6.37, -8.52, 30.73], [-4.26, -2.43, 30.71], [-6.37, -1.19, 30.59], [-4.5, 0.05, 32.62], [-6.3, -3.64, 7.67], [-2.18, -1.26, 9.36], [-8.51, -2.46, 9.35], [-4.19, -4.87, 9.5], [-2.11, -6.12, 9.49], [-6.37, -3.68, 11.57], [-2.11, -3.67, 11.53], [-8.48, -2.45, 13.66], [-2.12, -1.22, 13.66], [-2.12, -6.12, 13.66], [-4.24, -4.9, 13.66], [-6.36, -3.67, 15.79], [-2.12, -3.67, 15.79], [-2.12, -1.22, 17.92], [-8.48, -2.45, 17.92], [-4.24, -4.9, 17.92], [-2.12, -6.12, 17.92], [-6.36, -3.67, 20.05], [-2.12, -3.67, 20.05], [-8.48, -2.45, 22.17], [-2.12, -1.22, 22.17], [-2.12, -6.12, 22.17], [-4.24, -4.9, 22.17], [-6.36, -3.67, 24.3], [-2.12, -3.67, 24.3], [-2.12, -1.22, 26.43], [-8.48, -2.45, 26.43], [-4.24, -4.9, 26.43], [-2.12, -6.12, 26.43], [-6.35, -3.65, 28.57], [-2.12, -3.64, 28.55], [-8.45, -2.36, 30.72], [-2.14, -1.16, 30.76], [-2.14, -6.1, 30.6], [-4.23, -4.86, 30.7], [-1.93, -3.71, 32.66], [-4.01, -0.45, 56.5], [-1.72, -0.91, 55.86], [-9.69, -10.57, 55.61], [-6.61, -9.55, 55.62], [-4.51, -9.9, 55.01], [-1.47, -0.95, 53.65], [-7.7, -1.4, 53.12], [-4.85, -0.16, 52.95], [-4.14, -9.98, 52.71], [-10.44, -10.41, 52.14], [-7.29, -1.5, 50.79], [-6.5, -9.32, 50.16], [-2.24, -0.73, 50.03], [-10.01, -10.51, 49.9], [-7.8, -10.98, 49.27], [-6.12, -9.43, 47.89], [-3.91, -9.9, 47.26], [-8.14, -1.31, 47.13], [-7.43, -11.09, 47.0], [-3.1, -0.55, 46.37], [-3.54, -10.01, 44.99], [-9.82, -10.49, 44.36], [-6.98, -9.24, 44.23], [-2.73, -0.66, 44.1], [-0.52, -1.13, 43.47], [-9.44, -10.59, 42.09], [-7.24, -11.07, 41.46], [-4.4, -9.82, 41.33], [-8.63, -1.24, 41.2], [-6.42, -1.71, 40.57], [-4.72, -0.16, 39.18], [-2.57, -0.52, 38.65], [-10.21, -10.49, 38.59], [-6.05, -1.79, 38.37], [-5.1, -9.58, 37.58], [-2.07, -0.76, 36.38], [-8.45, -1.25, 35.9], [-7.51, -11.05, 35.55], [-4.6, -9.69, 35.47], [-2.46, -10.39, 34.93], [-4.72, -4.13, 56.5], [-2.43, -4.59, 55.86], [-8.28, -3.22, 55.61], [-5.19, -2.2, 55.62], [-3.1, -2.55, 55.01], [-2.17, -4.63, 53.65], [-8.41, -5.07, 53.12], [-5.56, -3.83, 52.95], [-2.72, -2.63, 52.71], [-9.03, -3.06, 52.14], [-8.0, -5.17, 50.79], [-5.08, -1.97, 50.16], [-2.95, -4.4, 50.03], [-8.6, -3.16, 49.9], [-6.39, -3.64, 49.27], [-4.71, -2.08, 47.89], [-2.5, -2.56, 47.26], [-8.85, -4.98, 47.13], [-6.02, -3.75, 47.0], [-3.81, -4.22, 46.37], [-2.13, -2.66, 44.99], [-8.4, -3.14, 44.36], [-5.56, -1.89, 44.23], [-3.44, -4.33, 44.1], [-1.23, -4.8, 43.47], [-8.03, -3.25, 42.09], [-5.82, -3.72, 41.46], [-2.98, -2.48, 41.33], [-9.34, -4.91, 41.2], [-7.13, -5.39, 40.57], [-5.4, -3.83, 39.2], [-3.21, -4.27, 38.57], [-8.87, -3.04, 38.5], [-6.75, -5.48, 38.34], [-3.8, -2.27, 37.69], [-2.74, -4.34, 36.31], [-9.14, -4.73, 35.73], [-6.01, -3.73, 35.52], [-3.59, -2.31, 35.54], [-0.95, -2.8, 34.74], [-5.43, -7.8, 56.5], [-3.14, -8.26, 55.86], [-8.98, -6.9, 55.61], [-5.9, -5.87, 55.62], [-3.8, -6.22, 55.01], [-2.88, -8.3, 53.65], [-9.12, -8.74, 53.12], [-6.27, -7.5, 52.95], [-3.43, -6.3, 52.71], [-9.73, -6.74, 52.14], [-8.7, -8.85, 50.79], [-5.79, -5.65, 50.16], [-3.66, -8.07, 50.03], [-9.3, -6.84, 49.9], [-7.09, -7.31, 49.27], [-5.42, -5.76, 47.89], [-3.21, -6.23, 47.26], [-9.56, -8.66, 47.13], [-6.72, -7.42, 47.0], [-4.51, -7.89, 46.37], [-2.83, -6.34, 44.99], [-9.11, -6.81, 44.36], [-6.27, -5.57, 44.23], [-4.14, -8.0, 44.1], [-1.93, -8.48, 43.47], [-8.74, -6.92, 42.09], [-6.53, -7.4, 41.46], [-3.69, -6.15, 41.33], [-10.05, -8.59, 41.2], [-7.84, -9.06, 40.57], [-6.09, -7.45, 39.17], [-3.94, -7.91, 38.52], [-9.49, -6.74, 38.47], [-7.69, -9.08, 38.21], [-4.48, -5.96, 37.56], [-3.3, -8.04, 36.18], [-9.63, -8.77, 35.55], [-6.69, -7.38, 35.41], [-4.33, -5.97, 35.36], [-1.4, -5.61, 34.02]], "largest_force_eV_per_A": 0.206}, "notes_on_the_results": {"warnings": ["Alone, the slab of SrCuAs has states deep in its gap, as a face that isn't fully reconstructed does. Its bare levels, the dipole and the work may therefore be far from a real surface's, and so may the line-up where the crystals hardly bond.", "The joined cell has rearranged, moving an atom of O in Bi₂O₂Se by 1.3 Å, and another search could end elsewhere.", "The crystals have begun to react or mix, and the values include that. These atoms have lost at least half of their shortest bonds to their own crystal, and are bonded to the other: 1 O of Bi₂O₂Se (from Bi to Sr).", "Relaxation hadn't settled in the joined cell (0.21 eV/Å).", "The comparison with measurements had no search of the whole zone, and took every spin–orbit shift from r²SCAN, so it doesn't test how the edges of SrCuAs and Bi₂O₂Se are found here."], "why_null": "Values of valence_offset_eV, conduction_offset_eV, interface_dipole_eV and alignment that aren't known to be sound are left out."}, "run_times": ["structure search with the learned potential PET-MAD and D3 (228 atoms): 488 s on 16 vCPUs (AMD EPYC).", "r²SCAN+rVV10 potentials and edges of a bulk crystal in our DFT code, 2 runs (5 to 6 atoms): 5 to 8 s each on 16 vCPUs (AMD EPYC).", "HSE06 band edges of a bulk crystal in our DFT code, 2 runs (5 to 6 atoms): 6 to 10 s each on 16 vCPUs (AMD EPYC).", "r²SCAN+rVV10 relaxation of a slab in our DFT code, 4 runs (108 to 228 atoms): 1,862 to 19,630 s each on 16 vCPUs (Intel Xeon).", "r²SCAN+rVV10 single point of a slab in our DFT code (228 atoms): 1,967 s on 60 vCPUs (Intel Xeon).", "r²SCAN+rVV10 single point of a slab in our DFT code (108 atoms): 1,255 s on 16 vCPUs (Intel Xeon).", "r²SCAN+rVV10 relaxation of a slab in our DFT code (120 atoms): 329 s on 16 vCPUs (Intel Xeon).", "r²SCAN+rVV10 single point of a slab in our DFT code (120 atoms): 251 s on 16 vCPUs (Intel Xeon).", "HSE06 band edges of SrCuAs, at listed points and over the zone, in our DFT code (6 atoms): 15 s on 16 vCPUs (AMD EPYC).", "HSE06 band edges of SrCuAs over the zone, without and with spin–orbit coupling, each started from r²SCAN, in our DFT code (6 atoms): 135 s on 16 vCPUs (Intel Xeon).", "HSE06 band edges of Bi₂O₂Se, at listed points and over the zone, in our DFT code (5 atoms): 14 s on 16 vCPUs (AMD EPYC).", "HSE06 band edges of Bi₂O₂Se over the zone, without and with spin–orbit coupling, each started from r²SCAN, in our DFT code (5 atoms): 34 s on 16 vCPUs (Intel Xeon)."]}